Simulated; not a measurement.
{"property": "nucleation of a metal on a surface: a small cluster, flat against heaped", "metal": "Sb", "atoms": 4, "substrate": "Ag(111)", "series": ["Sb clusters on Ag(111), by the number of atoms", "Clusters of 4 atoms on Ag(111), by the metal", "Clusters of 4 Sb atoms, by the substrate"], "slab": "The slab was cut from the bulk crystal, and its lowest 32 atoms are held. Its cell has 64 atoms.", "method": "Plane-wave PAW DFT, with a dipole correction, a 3×3 k-mesh and 0.15 eV of Gaussian smearing, from which the energies are extrapolated to none. r²SCAN+rVV10 (cutoff 450 eV) chose the structures. RPBE (420 eV) and PBEsol (420 eV) relaxed those again wherever they give a value, with no wider search. Each of these has its own lattice constant. In the DFT code each final energy had a search for lower electronic states with collinear spins, which doesn't try every magnetic order. There is no spin–orbit, zero-point or thermal term, and no vibrations were calculated. The free atom is in each method's lowest state, which needn't be the real atom's.", "search": "The learned potentials PET-MAD-S v1.6.0 and PET-OMat-S v1.0.0 (with D3) relaxed 216 random, grown and altered starts, and any that split or came within 4.3 Å of its periodic image was dropped. r²SCAN+rVV10 at 450 eV on a 2×2 k-mesh shifted off Γ began to relax 8 of their low structures, and went on with 4, of which 2 had the full settings. A potential also chose some of the relaxations' steps, but every structure here ends on DFT's own forces (at most 0.06 eV/Å, or 0.08 in the other relaxed methods).", "definitions": "A cluster is heaped if an atom sits on top of others, or stands over 1.2 Å above one and clearly further from the slab, so an upright one counts. Any other is called flat, and can be tilted, puckered or even three-dimensional. Either may be a saddle. One under which a bond of the slab has parted counts apart, as reacted. Reactions, alloying and defects weren't searched for. But for their difference, the energies are of the lower of flat and heaped, and a positive binding is a gain.", "known_errors": "This method missed our own marks against measurements. In r²SCAN+rVV10, dimers' binding on metals had a median error of 47% (0.09 eV; always guessing the measured median gives 34%), too strong in 6 of 14, with the right sign in 10 of 11 changes over 0.1 eV. Lone atoms' binding, nearly all on metals, had a median error of 26% (0.53 eV; always guessing the measured median gives 15%), too strong in 21 of 26, with the right sign in 48 of 62 changes over 0.1 eV. Whether the flat cluster of six is the lower gave the observed wetting in 50 of 59 pairs, and wrongly said 'wets' in 9 and 'does not wet' in 0, while guessing that metals alone are wetted gets 50. No nitride, silica or passivated face was among these. A search of twice the effort from another seed, on 25 random pairs of this sort, ended over 0.1 eV lower for 8 of 129 structures and as much higher for 1 (by at most 1.2 eV, or 11% of that one's binding against free atoms). It found 6 forms that the first hadn't, and missed 3. With a denser mesh (and a metal one layer thicker) or a wider sheet, the binding per atom of 12 clusters of four against free atoms moved by at most 0.09 eV (2%). Heaped less flat moved by at most 0.11 eV (10% of its mean size), but for one case whose new search missed the lowest heap, by 2.0 eV.", "energies_eV": {"heaped less flat, for the whole cluster (positive if flat is lower)": {"r²SCAN+rVV10": 1.67, "RPBE": 1.02, "PBEsol": 1.48}, "binding per atom, against lone adatoms": {"r²SCAN+rVV10": 0.44, "RPBE": 0.42, "PBEsol": 0.45}, "binding of the last atom, against a lone adatom": {"r²SCAN+rVV10": 0.5, "RPBE": 0.41, "PBEsol": 0.47}, "binding per atom, against free atoms": {"r²SCAN+rVV10": 3.13, "RPBE": 2.47, "PBEsol": 3.44}, "binding against two clusters, of 2 and 2 atoms": {"r²SCAN+rVV10": 0.82, "RPBE": 0.75, "PBEsol": 0.84}}, "agreement_on_the_sign": {"heaped less flat, for the whole cluster (positive if flat is lower)": "all 3 methods agree", "binding per atom, against lone adatoms": "all 3 methods agree"}, "structures_in_r²SCAN+rVV10": {"surface_cell_ang": [[11.53, 0.0], [5.77, 9.99]], "flat": {"shape": "planar", "raised_atoms": 0, "distances_between_neighbours_ang": [2.92, 2.92, 2.96, 2.97], "each_atom's_nearest_in_the_slab_ang": ["Ag 2.86, Ag 2.91, Ag 2.95", "Ag 2.85, Ag 2.91, Ag 2.95", "Ag 2.86, Ag 2.91, Ag 2.95", "Ag 2.85, Ag 2.91, Ag 2.94"], "heights_over_the_clean_slab's_highest_atom_but_H_ang": [2.36, 2.36, 2.36, 2.36], "largest_move_of_a_slab_atom_but_H_ang": 0.09, "bader_charge_e": 0.17, "atoms'_Hirshfeld_moments_muB": [0.0, 0.0, 0.0, 0.0], "moment_of_the_cell_muB": 0.0, "work_function_eV": 4.43, "binding_within_the_cluster_lifted_off_and_frozen_eV": 6.84, "binding_of_that_frozen_cluster_to_the_slab_eV": 5.69, "distance_to_its_periodic_image_ang": 7.6, "atoms_from_its_middle_ang": ["Sb -2.01 0.52 0.00", "Sb 2.01 -0.52 0.00", "Sb -0.55 -2.00 0.00", "Sb 0.55 2.01 0.00"], "nearest_slab_atoms_ang": ["Ag -0.74 1.30 -2.44", "Ag 0.75 -1.28 -2.44", "Ag -0.73 -3.76 -2.31", "Ag -3.62 1.25 -2.31", "Ag 3.64 -1.24 -2.31", "Ag 0.74 3.78 -2.31", "Ag 2.20 1.28 -2.33", "Ag -2.20 -1.26 -2.34"]}, "heaped": {"shape": "three-dimensional", "raised_atoms": 1, "distances_between_neighbours_ang": [2.91, 2.91, 2.91, 2.92, 2.92, 2.92], "each_atom's_nearest_in_the_slab_ang": ["Ag 3.03, Ag 3.03, Ag 3.03", "Ag 5.16", "Ag 3.02, Ag 3.02, Ag 3.02", "Ag 3.03, Ag 3.03, Ag 3.03"], "heights_over_the_clean_slab's_highest_atom_but_H_ang": [2.51, 4.88, 2.5, 2.51], "largest_move_of_a_slab_atom_but_H_ang": 0.07, "bader_charge_e": 0.23, "atoms'_Hirshfeld_moments_muB": [0.0, 0.0, 0.0, 0.0], "moment_of_the_cell_muB": 0.0, "work_function_eV": 3.97, "binding_within_the_cluster_lifted_off_and_frozen_eV": 8.89, "binding_of_that_frozen_cluster_to_the_slab_eV": 1.98, "distance_to_its_periodic_image_ang": 8.6, "atoms_from_its_middle_ang": ["Sb -1.46 0.84 -0.59", "Sb 0.01 0.00 1.78", "Sb 1.46 0.84 -0.60", "Sb 0.00 -1.69 -0.59"], "nearest_slab_atoms_ang": ["Ag 1.50 -0.86 -3.09", "Ag 0.00 1.73 -3.09", "Ag 2.92 1.68 -3.11", "Ag -1.50 -0.86 -3.09", "Ag -2.92 1.68 -3.11", "Ag 0.00 -3.37 -3.11"]}}, "lone_adatom": {"binding_against_the_free_atom_eV": {"r²SCAN+rVV10": 2.69, "RPBE": 2.04, "PBEsol": 2.99}, "in_r²SCAN+rVV10": {"each_atom's_nearest_in_the_slab_ang": ["Ag 2.69, Ag 2.69, Ag 2.70"], "heights_over_the_clean_slab's_highest_atom_but_H_ang": [2.05], "largest_move_of_a_slab_atom_but_H_ang": 0.1, "bader_charge_e": 0.04, "atoms'_Hirshfeld_moments_muB": [0.0], "moment_of_the_cell_muB": 0.0, "work_function_eV": 4.66}}, "free_atom's_unpaired_electrons": {"r²SCAN+rVV10": 3.0, "RPBE": 3.0, "PBEsol": 3.0}, "clean_slab_in_r²SCAN+rVV10": {"work_function_eV": 4.53}, "other_runs": "Those of the lone adatom, the clean slab and the other references are in this pair's record of two atoms, and each smaller cluster's in its own.", "run_times": ["search for a cluster's structures on the learned potential PET-MAD-S v1.6.0 (68 atoms): 725 s on 8 vCPUs (AMD EPYC).", "search for a cluster's structures on the learned potential PET-OMat-S v1.0.0 (68 atoms): 172 s on 8 vCPUs (AMD EPYC).", "r²SCAN+rVV10 points of a first look at a cluster (first steps chosen on PET-MAD-S v1.6.0, corrected to them), in the DFT code, 5 runs (68 atoms): 18 to 20 s each on one H100.", "r²SCAN+rVV10 points of a first look at a cluster (first steps chosen on PET-OMat-S v1.0.0, corrected to them), in the DFT code, 3 runs (68 atoms): 15 to 16 s each on one H100.", "r²SCAN+rVV10 points that relax a cluster (first steps chosen on PET-OMat-S v1.0.0, corrected to them), in the DFT code (68 atoms): 18 s on one H100.", "r²SCAN+rVV10 points that relax a cluster (first steps chosen on PET-MAD-S v1.6.0, corrected to them), in the DFT code (68 atoms): 35 s on one H100.", "r²SCAN+rVV10 points that relax a cluster, with the search for lower states (first steps chosen on PET-OMat-S v1.0.0, corrected to them), in the DFT code, 2 runs (68 atoms): 34 s each on one H100.", "RPBE points that relax a cluster, with the search for lower states (first steps chosen on PET-OMat-S v1.0.0, corrected to them), in the DFT code, 2 runs (68 atoms): 27 to 38 s each on one H100.", "PBEsol points that relax a cluster, with the search for lower states (first steps chosen on PET-OMat-S v1.0.0, corrected to them), in the DFT code, 2 runs (68 atoms): 24 to 25 s each on one H100.", "r²SCAN+rVV10 single points of a cluster lifted off its slab, with the search for lower states, in the DFT code, 2 runs (4 atoms): 10 s each on one H100."]}